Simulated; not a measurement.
{"property": "local vibrational modes of a defect", "host": "silicon", "formula": "Si", "defect": "N on a site of Si paired with Te on a site of Si", "symbol": "N_Si–Te_Si", "charge": "+1", "space_group_of_the_host": "Fd-3m", "series": ["Local modes of N on a site of Si paired with another defect, in silicon", "Local modes of N_Si–Te_Si in silicon, by charge", "Local modes of N_Si–Te_Si(+1) across hosts"], "method": "Every value is calculated by DFT, and not measured, in the plane-wave PAW program VASP 6.6.1, and is in the meta-GGA r²SCAN unless it's under another method's name. The cell has 216 sites, on the lattice of r²SCAN in our DFT code, with one mean-value k-point, a cutoff of 500 eV and the PAW files N_GW_new, Si and Te_GW. Its charge has a uniform background, and its forces no correction for that. Each run began with a rough one in PBEsol, from neutral atoms, whose mismatch in charge can set off a BRMIX warning there. The form and spin that it starts from were the lowest at this charge in HSE06, in a search of many sites, shapes and spins in our DFT code, on an earlier build, in which this charge is stable for some Fermi levels. That leaves out states whose carrier spreads into the host's bands. Such a search misses a lower form in about 4% of cases. r²SCAN relaxed that start, and moved the light atom (N#1) by ±0.02 Å along three axes. The other force constants began as the perfect supercell's in r²SCAN, with guessed springs for new bonds. Those that a local mode needs were then calculated, by further moves along it, until at least 95% of it lay along calculated moves. That analysis is by our own code. To compare methods, r²SCAN, the screened hybrid HSE06 and the GGAs PBEsol and RPBE were each set to relax the defect in a cell of 64 sites with one k-point, and to move it there along the highest of those modes, up to three (only the highest of a degenerate set), allowing for a small change in their shape. All keep that one lattice. Each method's own would change its values. There is no dispersion term, spin–orbit coupling, temperature or zero-point expansion of the lattice.", "lab_check": "For modes of heavier atoms, r²SCAN passed a check against 45 measured lines in semiconductors, with none in an oxide. It found no mode for one. Its harmonic values of the rest were 2.0% off on average and 9% at worst, and its changes between defects in one host were 8% off, with the right sign in 269 of the 270 that were over 3%. HSE06 was about 2% off, and PBEsol and RPBE 3 to 4% too low. Over both H and heavier atoms, 45 isotope shifts were 4.6% off. Most of the measured lines were read in abstracts, reviews and tables, and no mode in a gap of the host's bands was among them.", "known_error": "In four defects in silicon, a 2×2×2 k-mesh changed the local modes in this cell by at most 1.3%. But it changed the two of H beside Pt by 6% and 25%, and H beside Ag didn't converge on it, so a defect with a deep level and a soft bond can be much further off. Harder PAW files at 950 eV changed 115 defects' modes by 0.5% on average and 7% at most. Moving every atom changed three defects' by at most 0.2%. A mode near a band's edge can count as local in one cell and not in another, and one can be missed if it's weakly localised, above all in a gap, or if it lies mostly on a displaced neighbour. Under 1,000 cm⁻¹ HSE06's values, which come from its forces, are now and then rough. ", "definitions": "A local mode here lies outside the perfect crystal's phonon bands (over 1% above their top, or in a gap and 2.5% clear of them), and has at least 30% of its kinetic energy on the light atoms and their neighbours. The defect's other atoms may have modes of their own, which are given apart, and only where they were calculated and lie over 2% above the bands. The point group is that of the atoms within about 3 Å of the defect, to 0.05 Å. Modes that it makes degenerate are given as one, at their mean, since the cell's shape and its k-points can split them, and can lower the point group too. Wavenumbers are harmonic unless they're called anharmonic, and are for each element's commonest isotope. Whether a mode shows in infrared absorption or Raman scattering isn't calculated. A light atom's force constants and own wavenumbers are with every other atom held, along its three principal axes, and aren't lines of a spectrum. Its quartiles are those of the wavenumbers among which its kinetic energy along that axis is shared once all atoms move. Inside the host's bands these are rough, since they rest mostly on the perfect crystal's force constants, and are no sharp lines. A small v is a vacancy.", "structure_in_r²SCAN": {"shape": "One N lies 0.76 Å from a 4-fold site of Si, with 3 Si at 1.83 to 1.84 Å. One Te lies on a 4-fold site of Si, with 3 Si at 2.57 to 2.58 Å and 1 N at 3.11 Å. Those two atoms are 3.11 Å apart.", "point_group": "C3v", "atoms_Å": {"N#1": "0.000 0.000 0.000", "Si#2": "1.419 -0.823 -0.819", "Si#3": "-0.823 1.419 -0.819", "Si#4": "-0.821 -0.821 1.425", "Te#5": "1.794 1.795 1.803"}, "largest_force_left_eV/Å": 0.007}, "electrons_in_r²SCAN": {"net_spin_μB": 0, "least_gap_within_one_spin_at_the_k_point_eV": 1.03, "energies_of_other_net_spins_above_it_unrelaxed_with_64_sites_and_one_k_point_eV": {"2 μB": 1.18}}, "top_of_the_host's_phonon_bands_in_r²SCAN": "519 cm⁻¹, from the force constants of a perfect cell of 216 sites.", "local_modes": [{"r²SCAN_wavenumber_cm⁻¹": 673, "degeneracy": 2, "split_in_this_cell_into_cm⁻¹": [677, 668], "lies": "30% above the host's phonon bands", "shares_of_its_kinetic_energy": {"N#1": 0.79, "Si#2": 0.07, "Si#3": 0.07, "Si#4": 0.07}, "isotopes_in_r²SCAN": [{"change": "¹⁵N in place of ¹⁴N at N#1", "wavenumber_cm⁻¹": 655, "shift_cm⁻¹": -17.7}], "by_method_with_64_sites_and_one_k_point_cm⁻¹": {"r²SCAN": 679, "HSE06": 698, "PBEsol": 684, "RPBE": 672}, "methods'_range_as_%_of_their_mean": 3.8}], "light_atoms_in_r²SCAN": [{"atom": "N#1", "neighbours_Å": {"Si#2": 1.834, "Si#3": 1.834, "Si#4": 1.838}, "principal_axes": [{"axis": "0.71 -0.70 -0.01", "force_constant_eV/Å²": 19.3, "own_wavenumber_cm⁻¹": 613, "quartiles_cm⁻¹": [680, 680, 680]}, {"axis": "0.40 0.41 -0.82", "force_constant_eV/Å²": 18.9, "own_wavenumber_cm⁻¹": 605, "quartiles_cm⁻¹": [670, 670, 670]}, {"axis": "-0.58 -0.58 -0.57", "force_constant_eV/Å²": 6.32, "own_wavenumber_cm⁻¹": 350, "quartiles_cm⁻¹": [300, 360, 390]}]}], "bonds_by_method_with_64_sites_and_one_k_point_Å": {"mean from N#1 to Si#2, Si#3 and Si#4": {"r²SCAN": 1.841, "HSE06": 1.836, "PBEsol": 1.84, "RPBE": 1.851}}, "host_crystal": {"primitive_cell_Å": ["0.0000 2.7221 -2.7221", "-2.7221 -2.7221 0.0000", "0.0000 2.7221 2.7221"], "supercell_matrices": {"216 sites": [[-3, -6, -3], [-3, 0, 3], [-3, 0, -3]], "64 sites": [[-2, -4, -2], [-2, 0, 2], [-2, 0, -2]]}}, "run_times": ["r²SCAN relaxation, force constants and local modes, in VASP, in the main cell (216 atoms): 4,538 s on 32 vCPUs (AMD EPYC).", "r²SCAN relaxation and displacements, in VASP, in the small cell (64 atoms): 240 s on 16 vCPUs (AMD EPYC).", "HSE06 relaxation and displacements, in VASP, in the small cell (64 atoms): 481 s on 16 vCPUs (Intel Xeon).", "PBEsol relaxation and displacements, in VASP, in the small cell (64 atoms): 94 s on 16 vCPUs (AMD EPYC).", "RPBE relaxation and displacements, in VASP, in the small cell (64 atoms): 75 s on 16 vCPUs (AMD EPYC).", "r²SCAN single point at another spin, in VASP, in the small cell (64 atoms): 69 s on 16 vCPUs (AMD EPYC)."]}